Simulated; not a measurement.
{"series": "Thermal ALD from NiCp2 and Si2H6", "what_changes": "the film or its face", "about": "These values are gathered from the members' own records, and the series may have further members that aren't given here. A pair of members is compared in the methods that have both. The methods disagree on it if two put it in opposite orders, each by more than any stated margin, and it's otherwise too close to tell if one is within that margin. Signs are counted likewise. A percentage is null where the mean size is within the margin. Agreement between methods doesn't show that they're right.", "quantities": [{"quantity": "the lowest temperature at which the precursor by itself goes on depositing its metal, or a carbide, nitride, oxide or phosphide of it, in K", "methods_and_checks": ["Our own mean-field simulations of thermal ALD on one face of the film, every 25 °C from 50 to 650 °C, with rate constants from plane-wave DFT: rev-vdW-DF2's structures and vibrations, and each functional's single points. Doses are 10 Pa of the precursor for 2 s and 100 Pa of each co-reactant for 10 s. optB88-vdW is close kin to rev-vdW-DF2, and RPBE has no dispersion, which can give a molecule a false barrier to landing. The model has only the film's own surface and buries free carbon only where a quantity says so, so it can miss the decomposition that ends a real window. It assumes that by-products never return, so that an uphill cycle can run, that a dose of Si or B limits itself, and that just one layer of a compound film can react in a cycle, and mixes freely. It also assumes that H and a co-reactant's own species don't crowd the precursor's, though in DFT's layers they do. Many windows rest on that, so a note gives rev-vdW-DF2's value with shared crowding where it differs. Each cycle has its own list of steps, whose choice can change a carbon-bearing precursor's growth hundreds of times, and decide whether there is any. A full layer can jam, since a step's products need their whole size in it, which can give a false lack of growth. Growth can be very sensitive to those sizes: making one residue 7% smaller cut one cycle's a hundredfold, and giving fragments that differ only in H their own sizes, in place of one, moved some onsets by over 200 K, in several functionals alike. Growth counts as the film's where it's near its composition, the precursor doesn't go on depositing with its residues, and no one foreign solid stays favoured, with over one atom a nm² of its foreign elements on the face, through all the doses (in unlimited growth, the precursor's) of the last cycle, or of most of the last ones where they swing. One usually is after some dose, so a real film may be impure. Growth doesn't count as self-limited where a longer dose of the precursor, or of a co-reactant with Al or Zn, was found to raise the deposit steeply, to several layers. All four functionals put every checked deposition from a halide, a carbonyl or RuO4 too far uphill, by about half of its enthalpy's mean size, so a lack of growth, or etching, may be false even where they agree. This model missed our pass mark against published processes (70% of each outcome right, and temperatures within 50 K, better than guessing their median and 75% in order). So did an earlier version, whose cases guided its changes. It ran at its own doses, on flat faces, and is fitted to no case, but wasn't built blind to any. Growth counted, self-limited or not, at any temperature that the paper tried, unless one foreign solid stayed favoured. The figures are rev-vdW-DF2's. Its new cases are too few for a pass. Of 6 processes that grew the metal, it grew it in 3, but all of those are just old cases with one more dose. In 6 that grew an oxide or a nitride, it grew no metal, but nothing else either. For 7 precursors, its temperatures of decomposition were a mean 219 K from the published ones (42% of the absolute temperature; +162 K with its sign), or 120 K (23%; +40 K) if their carbon can become graphite, against 85 K for guessing their median. Many of the published ones are only upper bounds, and one is disputed. On the old cases, which are no test of the changes, it grew the metal in 19 of the 24 that did (RPBE in 4, and rev-vdW-DF2 in 2 if every adsorbate crowds every other), and wrongly in 3 of the 11 that didn't. It was off by 78 K (16%; +58 K) in 18 lowest reported temperatures of growth, against 47 K for guessing, and by 267 K (50%; +255 K) in 8 of decomposition, or 126 K (24%; +37 K) with graphite, against 86 K. Temperatures outside 50 to 650 °C count as those ends, and without graphite 9 of the 15 precursors didn't decompose below 650 °C. Most of the processes that grew the metal burn the ligands of Ru, Rh or Ir, and none confirms the model's growth from a chloride, or of a silicide or an aluminide. The model also missed our pass mark on published processes for Co, Cu, Ni, Pt, W and four nitrides, with no silicide or aluminide among them. They were listed beforehand, but the model was then changed after runs on closely related cycles, and a few weren't calculated. In rev-vdW-DF2 it grew the metal in 13 of 15 that did (7 if every adsorbate crowds every other, and 4 in RPBE), though two of those were only a Cu precursor's own decomposition. The count stayed at 13 until more of nitrogen's steps were added, which made it 14, but that came after these results had been seen, so the gain is no test. It grew the metal in just 2 of 12 more that had been set aside as poorer tests. It grew a conducting nitride in 2 of 10 that did, and only from 450 °C. Of 28 that gave an oxide, another nitride or nothing, it wrongly grew the conductor in 11 (4 with that crowding), and nothing in 14. With O₂ or O₃ as the only co-reactant, all 12 processes of Co, Cu, Ni and W really gave oxides, but it gave the metal in 7. It was off by a mean 122 K (23% of the absolute temperature; +89 K with its sign) in 11 lowest reported temperatures of growth, most of all on the nitrides, against 79 K for guessing their median. In 11 temperatures of decomposition, many only bounds and none on Cu or Ni, it was off by 264 K (51%; +264 K), or 135 K (26%; +84 K) with graphite, against 66 K. Those figures count as 650 °C the 2 that didn't grow below that, and the 7 that didn't decompose (1 with graphite)."], "members": [{"member": "NiSi(010)", "note": "No temperature can be given in r²SCAN+rVV10 and RPBE. With shared crowding, 698 K. Any metal from the precursor by itself grows at this compound face's rates, though it would soon cover the face, so such growth may be false. The precursor's carbon has no sink in the model's main runs, so any that stays shuts the face, and limits the growth by assumption. A lack of deposition by the precursor alone, or a window's upper end, is therefore no sign that it's stable. In the other limit, if its carbon can also become graphite with no barrier, which may be too easy, the precursor alone first goes on depositing at 375 °C in rev-vdW-DF2. Only bare C atoms and chains become graphite, so any other fragments can jam the face, and delay that by over 100 K.", "rev-vdW-DF2": 723.0, "optB88-vdW": 723.0}, {"member": "NiSi(111)", "note": "No temperature can be given in rev-vdW-DF2, r²SCAN+rVV10, optB88-vdW and RPBE. With shared crowding, 898 K. The precursor's carbon has no sink in the model's main runs, so any that stays shuts the face, and limits the growth by assumption. A lack of deposition by the precursor alone, or a window's upper end, is therefore no sign that it's stable. In the other limit, if its carbon can also become graphite with no barrier, which may be too easy, the precursor alone first goes on depositing at 525 °C in rev-vdW-DF2. Only bare C atoms and chains become graphite, so any other fragments can jam the face, and delay that by over 100 K."}, {"member": "NiSi₂(111)", "note": "No temperature can be given in r²SCAN+rVV10 and RPBE. Any metal from the precursor by itself grows at this compound face's rates, though it would soon cover the face, so such growth may be false. The precursor's carbon has no sink in the model's main runs, so any that stays shuts the face, and limits the growth by assumption. A lack of deposition by the precursor alone, or a window's upper end, is therefore no sign that it's stable. In the other limit, if its carbon can also become graphite with no barrier, which may be too easy, the precursor alone first goes on depositing at 625 °C in rev-vdW-DF2. Only bare C atoms and chains become graphite, so any other fragments can jam the face, and delay that by over 100 K.", "rev-vdW-DF2": 923.0, "optB88-vdW": 898.0}, {"member": "δ-Ni₂Si(100)", "note": "No temperature can be given in rev-vdW-DF2, r²SCAN+rVV10, optB88-vdW and RPBE. With shared crowding, 798 K. The precursor's carbon has no sink in the model's main runs, so any that stays shuts the face, and limits the growth by assumption. A lack of deposition by the precursor alone, or a window's upper end, is therefore no sign that it's stable. In the other limit, if its carbon can also become graphite with no barrier, which may be too easy, the precursor alone first goes on depositing at 450 °C in rev-vdW-DF2. Only bare C atoms and chains become graphite, so any other fragments can jam the face, and delay that by over 100 K."}], "agreement": {"margin": 25.0, "optB88-vdW against rev-vdW-DF2": {"on_each_member's_sign": {"agree": 2, "disagree": 0}, "on_each_pair's_order": {"agree": 1, "disagree": 0}, "mean_difference": -12.5, "mean_absolute_difference_as_percent_of_the_mean_size": 1.5, "mean_absolute_difference_in_changes_between_members_as_percent_of_their_mean_size": 12.5}}}, {"quantity": "the lowest temperature at which one dose of the precursor by itself leaves a C atom a nm² in broken ligands, in K", "methods_and_checks": ["Our own mean-field simulations of thermal ALD on one face of the film, every 25 °C from 50 to 650 °C, with rate constants from plane-wave DFT: rev-vdW-DF2's structures and vibrations, and each functional's single points. Doses are 10 Pa of the precursor for 2 s and 100 Pa of each co-reactant for 10 s. optB88-vdW is close kin to rev-vdW-DF2, and RPBE has no dispersion, which can give a molecule a false barrier to landing. The model has only the film's own surface and buries free carbon only where a quantity says so, so it can miss the decomposition that ends a real window. It assumes that by-products never return, so that an uphill cycle can run, that a dose of Si or B limits itself, and that just one layer of a compound film can react in a cycle, and mixes freely. It also assumes that H and a co-reactant's own species don't crowd the precursor's, though in DFT's layers they do. Many windows rest on that, so a note gives rev-vdW-DF2's value with shared crowding where it differs. Each cycle has its own list of steps, whose choice can change a carbon-bearing precursor's growth hundreds of times, and decide whether there is any. A full layer can jam, since a step's products need their whole size in it, which can give a false lack of growth. Growth can be very sensitive to those sizes: making one residue 7% smaller cut one cycle's a hundredfold, and giving fragments that differ only in H their own sizes, in place of one, moved some onsets by over 200 K, in several functionals alike. Growth counts as the film's where it's near its composition, the precursor doesn't go on depositing with its residues, and no one foreign solid stays favoured, with over one atom a nm² of its foreign elements on the face, through all the doses (in unlimited growth, the precursor's) of the last cycle, or of most of the last ones where they swing. One usually is after some dose, so a real film may be impure. Growth doesn't count as self-limited where a longer dose of the precursor, or of a co-reactant with Al or Zn, was found to raise the deposit steeply, to several layers. All four functionals put every checked deposition from a halide, a carbonyl or RuO4 too far uphill, by about half of its enthalpy's mean size, so a lack of growth, or etching, may be false even where they agree. This model missed our pass mark against published processes (70% of each outcome right, and temperatures within 50 K, better than guessing their median and 75% in order). So did an earlier version, whose cases guided its changes. It ran at its own doses, on flat faces, and is fitted to no case, but wasn't built blind to any. Growth counted, self-limited or not, at any temperature that the paper tried, unless one foreign solid stayed favoured. The figures are rev-vdW-DF2's. Its new cases are too few for a pass. Of 6 processes that grew the metal, it grew it in 3, but all of those are just old cases with one more dose. In 6 that grew an oxide or a nitride, it grew no metal, but nothing else either. For 7 precursors, its temperatures of decomposition were a mean 219 K from the published ones (42% of the absolute temperature; +162 K with its sign), or 120 K (23%; +40 K) if their carbon can become graphite, against 85 K for guessing their median. Many of the published ones are only upper bounds, and one is disputed. On the old cases, which are no test of the changes, it grew the metal in 19 of the 24 that did (RPBE in 4, and rev-vdW-DF2 in 2 if every adsorbate crowds every other), and wrongly in 3 of the 11 that didn't. It was off by 78 K (16%; +58 K) in 18 lowest reported temperatures of growth, against 47 K for guessing, and by 267 K (50%; +255 K) in 8 of decomposition, or 126 K (24%; +37 K) with graphite, against 86 K. Temperatures outside 50 to 650 °C count as those ends, and without graphite 9 of the 15 precursors didn't decompose below 650 °C. Most of the processes that grew the metal burn the ligands of Ru, Rh or Ir, and none confirms the model's growth from a chloride, or of a silicide or an aluminide. The model also missed our pass mark on published processes for Co, Cu, Ni, Pt, W and four nitrides, with no silicide or aluminide among them. They were listed beforehand, but the model was then changed after runs on closely related cycles, and a few weren't calculated. In rev-vdW-DF2 it grew the metal in 13 of 15 that did (7 if every adsorbate crowds every other, and 4 in RPBE), though two of those were only a Cu precursor's own decomposition. The count stayed at 13 until more of nitrogen's steps were added, which made it 14, but that came after these results had been seen, so the gain is no test. It grew the metal in just 2 of 12 more that had been set aside as poorer tests. It grew a conducting nitride in 2 of 10 that did, and only from 450 °C. Of 28 that gave an oxide, another nitride or nothing, it wrongly grew the conductor in 11 (4 with that crowding), and nothing in 14. With O₂ or O₃ as the only co-reactant, all 12 processes of Co, Cu, Ni and W really gave oxides, but it gave the metal in 7. It was off by a mean 122 K (23% of the absolute temperature; +89 K with its sign) in 11 lowest reported temperatures of growth, most of all on the nitrides, against 79 K for guessing their median. In 11 temperatures of decomposition, many only bounds and none on Cu or Ni, it was off by 264 K (51%; +264 K), or 135 K (26%; +84 K) with graphite, against 66 K. Those figures count as 650 °C the 2 that didn't grow below that, and the 7 that didn't decompose (1 with graphite)."], "members": [{"member": "NiSi(010)", "note": "None up to 923 K in RPBE. Perhaps lower in rev-vdW-DF2, r²SCAN+rVV10 and optB88-vdW. Any metal from the precursor by itself grows at this compound face's rates, though it would soon cover the face, so such growth may be false. The precursor's carbon has no sink in the model's main runs, so any that stays shuts the face, and limits the growth by assumption. A lack of deposition by the precursor alone, or a window's upper end, is therefore no sign that it's stable. In the other limit, if its carbon can also become graphite with no barrier, which may be too easy, the precursor alone first goes on depositing at 375 °C in rev-vdW-DF2. Only bare C atoms and chains become graphite, so any other fragments can jam the face, and delay that by over 100 K.", "rev-vdW-DF2": 323.0, "r²SCAN+rVV10": 323.0, "optB88-vdW": 323.0}, {"member": "NiSi(111)", "note": "None up to 923 K in RPBE. Perhaps lower in rev-vdW-DF2, r²SCAN+rVV10 and optB88-vdW. The precursor's carbon has no sink in the model's main runs, so any that stays shuts the face, and limits the growth by assumption. A lack of deposition by the precursor alone, or a window's upper end, is therefore no sign that it's stable. In the other limit, if its carbon can also become graphite with no barrier, which may be too easy, the precursor alone first goes on depositing at 525 °C in rev-vdW-DF2. Only bare C atoms and chains become graphite, so any other fragments can jam the face, and delay that by over 100 K.", "rev-vdW-DF2": 323.0, "r²SCAN+rVV10": 323.0, "optB88-vdW": 323.0}, {"member": "NiSi₂(111)", "note": "None up to 923 K in RPBE. Perhaps lower in rev-vdW-DF2 and optB88-vdW. With shared crowding, 473 K. Any metal from the precursor by itself grows at this compound face's rates, though it would soon cover the face, so such growth may be false. The precursor's carbon has no sink in the model's main runs, so any that stays shuts the face, and limits the growth by assumption. A lack of deposition by the precursor alone, or a window's upper end, is therefore no sign that it's stable. In the other limit, if its carbon can also become graphite with no barrier, which may be too easy, the precursor alone first goes on depositing at 625 °C in rev-vdW-DF2. Only bare C atoms and chains become graphite, so any other fragments can jam the face, and delay that by over 100 K.", "rev-vdW-DF2": 323.0, "r²SCAN+rVV10": 348.0, "optB88-vdW": 323.0}, {"member": "δ-Ni₂Si(100)", "note": "None up to 923 K in RPBE. Perhaps lower in rev-vdW-DF2, r²SCAN+rVV10 and optB88-vdW. With shared crowding, 373 K. The precursor's carbon has no sink in the model's main runs, so any that stays shuts the face, and limits the growth by assumption. A lack of deposition by the precursor alone, or a window's upper end, is therefore no sign that it's stable. In the other limit, if its carbon can also become graphite with no barrier, which may be too easy, the precursor alone first goes on depositing at 450 °C in rev-vdW-DF2. Only bare C atoms and chains become graphite, so any other fragments can jam the face, and delay that by over 100 K.", "rev-vdW-DF2": 323.0, "r²SCAN+rVV10": 323.0, "optB88-vdW": 323.0}], "agreement": {"margin": 25.0, "all methods": {"on_each_member's_sign": {"agree": 4, "disagree": 0}, "on_each_pair's_order": {"agree": 0, "disagree": 0, "too_close_to_tell": 6}}, "r²SCAN+rVV10 against rev-vdW-DF2": {"on_each_member's_sign": {"agree": 4, "disagree": 0}, "on_each_pair's_order": {"agree": 0, "disagree": 0, "too_close_to_tell": 6}, "mean_difference": 6.25, "mean_absolute_difference_as_percent_of_the_mean_size": 1.9, "mean_absolute_difference_in_changes_between_members_as_percent_of_their_mean_size": null}, "optB88-vdW against rev-vdW-DF2": {"on_each_member's_sign": {"agree": 4, "disagree": 0}, "on_each_pair's_order": {"agree": 0, "disagree": 0, "too_close_to_tell": 6}, "mean_difference": 0.0, "mean_absolute_difference_as_percent_of_the_mean_size": 0.0, "mean_absolute_difference_in_changes_between_members_as_percent_of_their_mean_size": null}}}, {"quantity": "the lowest temperature at which the precursor by itself goes on depositing if its carbon can also become graphite with no barrier, in K", "methods_and_checks": ["Our own mean-field simulations of thermal ALD on one face of the film, every 25 °C from 50 to 650 °C, with rate constants from plane-wave DFT: rev-vdW-DF2's structures and vibrations, and each functional's single points. Doses are 10 Pa of the precursor for 2 s and 100 Pa of each co-reactant for 10 s. optB88-vdW is close kin to rev-vdW-DF2, and RPBE has no dispersion, which can give a molecule a false barrier to landing. The model has only the film's own surface and buries free carbon only where a quantity says so, so it can miss the decomposition that ends a real window. It assumes that by-products never return, so that an uphill cycle can run, that a dose of Si or B limits itself, and that just one layer of a compound film can react in a cycle, and mixes freely. It also assumes that H and a co-reactant's own species don't crowd the precursor's, though in DFT's layers they do. Many windows rest on that, so a note gives rev-vdW-DF2's value with shared crowding where it differs. Each cycle has its own list of steps, whose choice can change a carbon-bearing precursor's growth hundreds of times, and decide whether there is any. A full layer can jam, since a step's products need their whole size in it, which can give a false lack of growth. Growth can be very sensitive to those sizes: making one residue 7% smaller cut one cycle's a hundredfold, and giving fragments that differ only in H their own sizes, in place of one, moved some onsets by over 200 K, in several functionals alike. Growth counts as the film's where it's near its composition, the precursor doesn't go on depositing with its residues, and no one foreign solid stays favoured, with over one atom a nm² of its foreign elements on the face, through all the doses (in unlimited growth, the precursor's) of the last cycle, or of most of the last ones where they swing. One usually is after some dose, so a real film may be impure. Growth doesn't count as self-limited where a longer dose of the precursor, or of a co-reactant with Al or Zn, was found to raise the deposit steeply, to several layers. All four functionals put every checked deposition from a halide, a carbonyl or RuO4 too far uphill, by about half of its enthalpy's mean size, so a lack of growth, or etching, may be false even where they agree. This model missed our pass mark against published processes (70% of each outcome right, and temperatures within 50 K, better than guessing their median and 75% in order). So did an earlier version, whose cases guided its changes. It ran at its own doses, on flat faces, and is fitted to no case, but wasn't built blind to any. Growth counted, self-limited or not, at any temperature that the paper tried, unless one foreign solid stayed favoured. The figures are rev-vdW-DF2's. Its new cases are too few for a pass. Of 6 processes that grew the metal, it grew it in 3, but all of those are just old cases with one more dose. In 6 that grew an oxide or a nitride, it grew no metal, but nothing else either. For 7 precursors, its temperatures of decomposition were a mean 219 K from the published ones (42% of the absolute temperature; +162 K with its sign), or 120 K (23%; +40 K) if their carbon can become graphite, against 85 K for guessing their median. Many of the published ones are only upper bounds, and one is disputed. On the old cases, which are no test of the changes, it grew the metal in 19 of the 24 that did (RPBE in 4, and rev-vdW-DF2 in 2 if every adsorbate crowds every other), and wrongly in 3 of the 11 that didn't. It was off by 78 K (16%; +58 K) in 18 lowest reported temperatures of growth, against 47 K for guessing, and by 267 K (50%; +255 K) in 8 of decomposition, or 126 K (24%; +37 K) with graphite, against 86 K. Temperatures outside 50 to 650 °C count as those ends, and without graphite 9 of the 15 precursors didn't decompose below 650 °C. Most of the processes that grew the metal burn the ligands of Ru, Rh or Ir, and none confirms the model's growth from a chloride, or of a silicide or an aluminide. The model also missed our pass mark on published processes for Co, Cu, Ni, Pt, W and four nitrides, with no silicide or aluminide among them. They were listed beforehand, but the model was then changed after runs on closely related cycles, and a few weren't calculated. In rev-vdW-DF2 it grew the metal in 13 of 15 that did (7 if every adsorbate crowds every other, and 4 in RPBE), though two of those were only a Cu precursor's own decomposition. The count stayed at 13 until more of nitrogen's steps were added, which made it 14, but that came after these results had been seen, so the gain is no test. It grew the metal in just 2 of 12 more that had been set aside as poorer tests. It grew a conducting nitride in 2 of 10 that did, and only from 450 °C. Of 28 that gave an oxide, another nitride or nothing, it wrongly grew the conductor in 11 (4 with that crowding), and nothing in 14. With O₂ or O₃ as the only co-reactant, all 12 processes of Co, Cu, Ni and W really gave oxides, but it gave the metal in 7. It was off by a mean 122 K (23% of the absolute temperature; +89 K with its sign) in 11 lowest reported temperatures of growth, most of all on the nitrides, against 79 K for guessing their median. In 11 temperatures of decomposition, many only bounds and none on Cu or Ni, it was off by 264 K (51%; +264 K), or 135 K (26%; +84 K) with graphite, against 66 K. Those figures count as 650 °C the 2 that didn't grow below that, and the 7 that didn't decompose (1 with graphite)."], "members": [{"member": "NiSi(010)", "note": "No temperature can be given in RPBE. With shared crowding, 673 K. Any metal from the precursor by itself grows at this compound face's rates, though it would soon cover the face, so such growth may be false. The precursor's carbon has no sink in the model's main runs, so any that stays shuts the face, and limits the growth by assumption. A lack of deposition by the precursor alone, or a window's upper end, is therefore no sign that it's stable. In the other limit, if its carbon can also become graphite with no barrier, which may be too easy, the precursor alone first goes on depositing at 375 °C in rev-vdW-DF2. Only bare C atoms and chains become graphite, so any other fragments can jam the face, and delay that by over 100 K.", "rev-vdW-DF2": 648.0, "r²SCAN+rVV10": 673.0, "optB88-vdW": 673.0}, {"member": "NiSi(111)", "note": "No temperature can be given in RPBE. With shared crowding, 823 K. The precursor's carbon has no sink in the model's main runs, so any that stays shuts the face, and limits the growth by assumption. A lack of deposition by the precursor alone, or a window's upper end, is therefore no sign that it's stable. In the other limit, if its carbon can also become graphite with no barrier, which may be too easy, the precursor alone first goes on depositing at 525 °C in rev-vdW-DF2. Only bare C atoms and chains become graphite, so any other fragments can jam the face, and delay that by over 100 K.", "rev-vdW-DF2": 798.0, "r²SCAN+rVV10": 773.0, "optB88-vdW": 773.0}, {"member": "NiSi₂(111)", "note": "No temperature can be given in r²SCAN+rVV10 and RPBE. With shared crowding, none. Any metal from the precursor by itself grows at this compound face's rates, though it would soon cover the face, so such growth may be false. The precursor's carbon has no sink in the model's main runs, so any that stays shuts the face, and limits the growth by assumption. A lack of deposition by the precursor alone, or a window's upper end, is therefore no sign that it's stable. In the other limit, if its carbon can also become graphite with no barrier, which may be too easy, the precursor alone first goes on depositing at 625 °C in rev-vdW-DF2. Only bare C atoms and chains become graphite, so any other fragments can jam the face, and delay that by over 100 K.", "rev-vdW-DF2": 898.0, "optB88-vdW": 898.0}, {"member": "δ-Ni₂Si(100)", "note": "No temperature can be given in RPBE. With shared crowding, 748 K. The precursor's carbon has no sink in the model's main runs, so any that stays shuts the face, and limits the growth by assumption. A lack of deposition by the precursor alone, or a window's upper end, is therefore no sign that it's stable. In the other limit, if its carbon can also become graphite with no barrier, which may be too easy, the precursor alone first goes on depositing at 450 °C in rev-vdW-DF2. Only bare C atoms and chains become graphite, so any other fragments can jam the face, and delay that by over 100 K.", "rev-vdW-DF2": 723.0, "r²SCAN+rVV10": 748.0, "optB88-vdW": 723.0}], "agreement": {"margin": 25.0, "all methods": {"on_each_member's_sign": {"agree": 4, "disagree": 0}, "on_each_pair's_order": {"agree": 5, "disagree": 0, "too_close_to_tell": 1}}, "optB88-vdW against rev-vdW-DF2": {"on_each_member's_sign": {"agree": 4, "disagree": 0}, "on_each_pair's_order": {"agree": 6, "disagree": 0}, "mean_difference": 0.0, "mean_absolute_difference_as_percent_of_the_mean_size": 1.6, "mean_absolute_difference_in_changes_between_members_as_percent_of_their_mean_size": 18.2}, "r²SCAN+rVV10 against rev-vdW-DF2": {"on_each_member's_sign": {"agree": 3, "disagree": 0}, "on_each_pair's_order": {"agree": 2, "disagree": 0, "too_close_to_tell": 1}, "mean_difference": 8.33, "mean_absolute_difference_as_percent_of_the_mean_size": 3.5, "mean_absolute_difference_in_changes_between_members_as_percent_of_their_mean_size": 33.3}}}, {"quantity": "the width of the film's window of self-limited growth up to 400 °C, in K (25 for each temperature in it)", "methods_and_checks": ["Our own mean-field simulations of thermal ALD on one face of the film, every 25 °C from 50 to 650 °C, with rate constants from plane-wave DFT: rev-vdW-DF2's structures and vibrations, and each functional's single points. Doses are 10 Pa of the precursor for 2 s and 100 Pa of each co-reactant for 10 s. optB88-vdW is close kin to rev-vdW-DF2, and RPBE has no dispersion, which can give a molecule a false barrier to landing. The model has only the film's own surface and buries free carbon only where a quantity says so, so it can miss the decomposition that ends a real window. It assumes that by-products never return, so that an uphill cycle can run, that a dose of Si or B limits itself, and that just one layer of a compound film can react in a cycle, and mixes freely. It also assumes that H and a co-reactant's own species don't crowd the precursor's, though in DFT's layers they do. Many windows rest on that, so a note gives rev-vdW-DF2's value with shared crowding where it differs. Each cycle has its own list of steps, whose choice can change a carbon-bearing precursor's growth hundreds of times, and decide whether there is any. A full layer can jam, since a step's products need their whole size in it, which can give a false lack of growth. Growth can be very sensitive to those sizes: making one residue 7% smaller cut one cycle's a hundredfold, and giving fragments that differ only in H their own sizes, in place of one, moved some onsets by over 200 K, in several functionals alike. Growth counts as the film's where it's near its composition, the precursor doesn't go on depositing with its residues, and no one foreign solid stays favoured, with over one atom a nm² of its foreign elements on the face, through all the doses (in unlimited growth, the precursor's) of the last cycle, or of most of the last ones where they swing. One usually is after some dose, so a real film may be impure. Growth doesn't count as self-limited where a longer dose of the precursor, or of a co-reactant with Al or Zn, was found to raise the deposit steeply, to several layers. All four functionals put every checked deposition from a halide, a carbonyl or RuO4 too far uphill, by about half of its enthalpy's mean size, so a lack of growth, or etching, may be false even where they agree. This model missed our pass mark against published processes (70% of each outcome right, and temperatures within 50 K, better than guessing their median and 75% in order). So did an earlier version, whose cases guided its changes. It ran at its own doses, on flat faces, and is fitted to no case, but wasn't built blind to any. Growth counted, self-limited or not, at any temperature that the paper tried, unless one foreign solid stayed favoured. The figures are rev-vdW-DF2's. Its new cases are too few for a pass. Of 6 processes that grew the metal, it grew it in 3, but all of those are just old cases with one more dose. In 6 that grew an oxide or a nitride, it grew no metal, but nothing else either. For 7 precursors, its temperatures of decomposition were a mean 219 K from the published ones (42% of the absolute temperature; +162 K with its sign), or 120 K (23%; +40 K) if their carbon can become graphite, against 85 K for guessing their median. Many of the published ones are only upper bounds, and one is disputed. On the old cases, which are no test of the changes, it grew the metal in 19 of the 24 that did (RPBE in 4, and rev-vdW-DF2 in 2 if every adsorbate crowds every other), and wrongly in 3 of the 11 that didn't. It was off by 78 K (16%; +58 K) in 18 lowest reported temperatures of growth, against 47 K for guessing, and by 267 K (50%; +255 K) in 8 of decomposition, or 126 K (24%; +37 K) with graphite, against 86 K. Temperatures outside 50 to 650 °C count as those ends, and without graphite 9 of the 15 precursors didn't decompose below 650 °C. Most of the processes that grew the metal burn the ligands of Ru, Rh or Ir, and none confirms the model's growth from a chloride, or of a silicide or an aluminide. The model also missed our pass mark on published processes for Co, Cu, Ni, Pt, W and four nitrides, with no silicide or aluminide among them. They were listed beforehand, but the model was then changed after runs on closely related cycles, and a few weren't calculated. In rev-vdW-DF2 it grew the metal in 13 of 15 that did (7 if every adsorbate crowds every other, and 4 in RPBE), though two of those were only a Cu precursor's own decomposition. The count stayed at 13 until more of nitrogen's steps were added, which made it 14, but that came after these results had been seen, so the gain is no test. It grew the metal in just 2 of 12 more that had been set aside as poorer tests. It grew a conducting nitride in 2 of 10 that did, and only from 450 °C. Of 28 that gave an oxide, another nitride or nothing, it wrongly grew the conductor in 11 (4 with that crowding), and nothing in 14. With O₂ or O₃ as the only co-reactant, all 12 processes of Co, Cu, Ni and W really gave oxides, but it gave the metal in 7. It was off by a mean 122 K (23% of the absolute temperature; +89 K with its sign) in 11 lowest reported temperatures of growth, most of all on the nitrides, against 79 K for guessing their median. In 11 temperatures of decomposition, many only bounds and none on Cu or Ni, it was off by 264 K (51%; +264 K), or 135 K (26%; +84 K) with graphite, against 66 K. Those figures count as 650 °C the 2 that didn't grow below that, and the 7 that didn't decompose (1 with graphite)."], "members": [{"member": "NiSi(010)", "note": "Any metal from the precursor by itself grows at this compound face's rates, though it would soon cover the face, so such growth may be false. The precursor's carbon has no sink in the model's main runs, so any that stays shuts the face, and limits the growth by assumption. A lack of deposition by the precursor alone, or a window's upper end, is therefore no sign that it's stable. In the other limit, if its carbon can also become graphite with no barrier, which may be too easy, the precursor alone first goes on depositing at 375 °C in rev-vdW-DF2. Only bare C atoms and chains become graphite, so any other fragments can jam the face, and delay that by over 100 K. Growth counts as self-limited at 600 to 650 °C in rev-vdW-DF2; 475 and 600 to 650 °C in optB88-vdW, though it's unlimited at a lower temperature. Only thresholds tell the two apart, so it may still rise in step with the dose. ", "rev-vdW-DF2": 0.0, "r²SCAN+rVV10": 0.0, "optB88-vdW": 0.0, "RPBE": 0.0}, {"member": "NiSi(111)", "note": "The precursor's carbon has no sink in the model's main runs, so any that stays shuts the face, and limits the growth by assumption. A lack of deposition by the precursor alone, or a window's upper end, is therefore no sign that it's stable. In the other limit, if its carbon can also become graphite with no barrier, which may be too easy, the precursor alone first goes on depositing at 525 °C in rev-vdW-DF2. Only bare C atoms and chains become graphite, so any other fragments can jam the face, and delay that by over 100 K.", "rev-vdW-DF2": 0.0, "r²SCAN+rVV10": 0.0, "optB88-vdW": 0.0, "RPBE": 0.0}, {"member": "NiSi₂(111)", "note": "With shared crowding, 0 K. At 275 °C rev-vdW-DF2 favours solid SiC after NiCp2, by 0.45 eV an atom. The model keeps such atoms on top, for another dose to remove, so a real film may be less pure, or that solid. Any metal from the precursor by itself grows at this compound face's rates, though it would soon cover the face, so such growth may be false. The precursor's carbon has no sink in the model's main runs, so any that stays shuts the face, and limits the growth by assumption. A lack of deposition by the precursor alone, or a window's upper end, is therefore no sign that it's stable. In the other limit, if its carbon can also become graphite with no barrier, which may be too easy, the precursor alone first goes on depositing at 625 °C in rev-vdW-DF2. Only bare C atoms and chains become graphite, so any other fragments can jam the face, and delay that by over 100 K. ", "rev-vdW-DF2": 250.0, "r²SCAN+rVV10": 225.0, "optB88-vdW": 175.0, "RPBE": 0.0}, {"member": "δ-Ni₂Si(100)", "note": "The precursor's carbon has no sink in the model's main runs, so any that stays shuts the face, and limits the growth by assumption. A lack of deposition by the precursor alone, or a window's upper end, is therefore no sign that it's stable. In the other limit, if its carbon can also become graphite with no barrier, which may be too easy, the precursor alone first goes on depositing at 450 °C in rev-vdW-DF2. Only bare C atoms and chains become graphite, so any other fragments can jam the face, and delay that by over 100 K. Near or below the simulated amounts of Si*, DFT's layers rebuild the face or react, so their saturation is unsure, and a real face may go on reacting.", "rev-vdW-DF2": 0.0, "r²SCAN+rVV10": 0.0, "optB88-vdW": 0.0, "RPBE": 0.0}], "agreement": {"margin": 25.0, "all methods but RPBE": {"on_each_member's_sign": {"agree": 1, "disagree": 0, "too_close_to_tell": 3}, "on_each_pair's_order": {"agree": 3, "disagree": 0, "too_close_to_tell": 3}}, "all methods": {"on_each_member's_sign": {"agree": 0, "disagree": 0, "too_close_to_tell": 4}, "on_each_pair's_order": {"agree": 0, "disagree": 0, "too_close_to_tell": 6}}, "r²SCAN+rVV10 against rev-vdW-DF2": {"on_each_member's_sign": {"agree": 1, "disagree": 0, "too_close_to_tell": 3}, "on_each_pair's_order": {"agree": 3, "disagree": 0, "too_close_to_tell": 3}, "mean_difference": -6.25, "mean_absolute_difference_as_percent_of_the_mean_size": 10.0, "mean_absolute_difference_in_changes_between_members_as_percent_of_their_mean_size": 10.0}, "optB88-vdW against rev-vdW-DF2": {"on_each_member's_sign": {"agree": 1, "disagree": 0, "too_close_to_tell": 3}, "on_each_pair's_order": {"agree": 3, "disagree": 0, "too_close_to_tell": 3}, "mean_difference": -18.8, "mean_absolute_difference_as_percent_of_the_mean_size": 30.0, "mean_absolute_difference_in_changes_between_members_as_percent_of_their_mean_size": 30.0}, "RPBE against rev-vdW-DF2": {"on_each_member's_sign": {"agree": 0, "disagree": 0, "too_close_to_tell": 4}, "on_each_pair's_order": {"agree": 0, "disagree": 0, "too_close_to_tell": 6}, "mean_difference": -62.5, "mean_absolute_difference_as_percent_of_the_mean_size": 100.0, "mean_absolute_difference_in_changes_between_members_as_percent_of_their_mean_size": 100.0}}}]}